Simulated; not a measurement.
{"property": "nucleation of a metal on a surface: a small cluster, flat against heaped", "metal": "Ni", "atoms": 4, "substrate": "bare GaN(10-10)", "series": ["Ni clusters on bare GaN(10-10), by the number of atoms", "Clusters of 4 atoms on bare GaN(10-10), by the metal", "Clusters of 4 Ni atoms, by the substrate"], "slab": "The slab was cut from the bulk crystal, with 4 bilayers and a bare, relaxed back. The lowest 2 are held. Its cell has 96 atoms.", "method": "Plane-wave PAW DFT, with a dipole correction, a 2×2 k-mesh and 0.03 eV of Gaussian smearing, from which the energies are extrapolated to none. r²SCAN+rVV10 (cutoff 510 eV) chose the structures. PBEsol (510 eV) and rev-vdW-DF2 (510 eV) relaxed those again wherever they give a value, with no wider search. All are on r²SCAN+rVV10's lattice. HSE06+D3(BJ) (510 eV) gives single points on r²SCAN+rVV10's structures. In the DFT code each final energy had a search for lower electronic states with collinear spins, which doesn't try every magnetic order. There is no spin–orbit, zero-point or thermal term, and no vibrations were calculated. The free atom is in each method's lowest state, which needn't be the real atom's.", "search": "The learned potentials PET-MAD-S v1.6.0 and PET-OMat-S v1.0.0 (with D3) and a third one relaxed 470 random, grown and altered starts, and any that split or came within 4.3 Å of its periodic image was dropped. r²SCAN+rVV10 at 450 eV on a 1×1 k-mesh shifted off Γ began to relax 16 of their low structures, and went on with 5, of which 2 had the full settings. A potential also chose some of the relaxations' steps, but every structure here ends on DFT's own forces (at most 0.06 eV/Å, or 0.08 in the other relaxed methods). The heaped cluster was relaxed from a structure that another search had found.", "definitions": "A cluster is heaped if an atom sits on top of others, or stands over 1.2 Å above one and clearly further from the slab, so an upright one counts. Any other is called flat, and can be tilted, puckered or even three-dimensional. Either may be a saddle. One under which a bond of the slab has parted counts apart, as reacted. Reactions, alloying and defects weren't searched for. But for their difference, the energies are of the lower of flat and heaped, and a positive binding is a gain.", "known_errors": "This method missed our own marks against measurements. In r²SCAN+rVV10, dimers' binding on metals had a median error of 47% (0.09 eV; always guessing the measured median gives 34%), too strong in 6 of 14, with the right sign in 10 of 11 changes over 0.1 eV. Lone atoms' binding, nearly all on metals, had a median error of 26% (0.53 eV; always guessing the measured median gives 15%), too strong in 21 of 26, with the right sign in 48 of 62 changes over 0.1 eV. Whether the flat cluster of six is the lower gave the observed wetting in 50 of 59 pairs, and wrongly said 'wets' in 9 and 'does not wet' in 0, while guessing that metals alone are wetted gets 50. No nitride, silica or passivated face was among these. A search of twice the effort from another seed, on 25 random pairs of this sort, ended over 0.1 eV lower for 8 of 129 structures and as much higher for 1 (by at most 1.2 eV, or 11% of that one's binding against free atoms). It found 6 forms that the first hadn't, and missed 3. With a denser mesh (and a metal one layer thicker) or a wider sheet, the binding per atom of 12 clusters of four against free atoms moved by at most 0.09 eV (2%). Heaped less flat moved by at most 0.11 eV (10% of its mean size), but for one case whose new search missed the lowest heap, by 2.0 eV.", "doubts": ["Some of these results are doubtful; see the notes after them."], "energies_eV": {"heaped less flat, for the whole cluster (positive if flat is lower)": {"r²SCAN+rVV10": 0.7, "PBEsol": 0.41, "rev-vdW-DF2": 0.38, "HSE06+D3(BJ)": 1.19}, "binding per atom, against lone adatoms": {"r²SCAN+rVV10": 0.83, "PBEsol": 0.83, "rev-vdW-DF2": 0.66, "HSE06+D3(BJ)": 0.54}, "binding of the last atom, against a lone adatom": {"r²SCAN+rVV10": 1.11, "PBEsol": 1.07, "rev-vdW-DF2": 0.82}, "energy per atom over the bulk metal": {"r²SCAN+rVV10": 1.23, "PBEsol": 1.36, "rev-vdW-DF2": 1.19}, "binding per atom, against free atoms": {"r²SCAN+rVV10": 3.61, "PBEsol": 4.1, "rev-vdW-DF2": 3.68, "HSE06+D3(BJ)": 3.01}, "binding against two clusters, of 2 and 2 atoms": {"r²SCAN+rVV10": 0.63, "PBEsol": 1.11, "rev-vdW-DF2": 0.74, "HSE06+D3(BJ)": 0.32}}, "agreement_on_the_sign": {"heaped less flat, for the whole cluster (positive if flat is lower)": "all 4 methods agree", "binding per atom, against lone adatoms": "all 4 methods agree"}, "structures_in_r²SCAN+rVV10": {"surface_cell_ang": [[10.85, 0.0], [-4.94, 9.09]], "flat": {"shape": "three-dimensional", "raised_atoms": 0, "distances_between_neighbours_ang": [2.31, 2.35, 2.35, 2.36], "each_atom's_nearest_in_the_slab_ang": ["N 1.90", "N 1.90", "N 1.98, N 1.98", "Ga 2.48, Ga 2.48"], "heights_over_the_clean_slab's_highest_atom_but_H_ang": [1.47, 1.47, 1.35, 2.14], "largest_move_of_a_slab_atom_but_H_ang": 0.47, "bader_charge_e": 0.66, "atoms'_Hirshfeld_moments_muB": [-1.0, -1.0, 1.2, 0.9], "moment_of_the_cell_muB": 0.0, "highest_filled_and_lowest_empty_level_on_the_mesh_from_the_vacuum_eV": [-4.27, -3.82], "binding_within_the_cluster_lifted_off_and_frozen_eV": 6.49, "binding_of_that_frozen_cluster_to_the_slab_eV": 7.97, "distance_to_its_periodic_image_ang": 6.3, "atoms_from_its_middle_ang": ["Ni 1.74 -0.79 -0.13", "Ni -0.29 -1.89 -0.13", "Ni -1.26 2.31 -0.26", "Ni -0.20 0.36 0.53"], "nearest_slab_atoms_ang": ["N -0.14 -3.09 -1.60", "N 2.67 -1.57 -1.60", "N 0.11 2.92 -1.56", "N -2.50 1.50 -1.56", "Ga -1.49 2.74 -2.63", "Ga 1.05 1.18 -1.45", "Ga -1.56 -0.24 -1.45", "Ga 0.93 -1.71 -2.52", "Ga -1.89 -3.29 -2.42", "Ga 3.78 -0.21 -2.42", "N 0.02 -0.04 -2.63", "N -2.43 4.48 -2.55", "N 2.79 1.45 -2.46", "N -2.74 -1.55 -2.46"]}, "heaped": {"shape": "three-dimensional", "raised_atoms": 1, "distances_between_neighbours_ang": [2.24, 2.26, 2.27, 2.27, 2.36, 2.36], "each_atom's_nearest_in_the_slab_ang": ["N 1.91", "Ga 2.51, Ga 2.51", "N 1.91", "N 4.03"], "heights_over_the_clean_slab's_highest_atom_but_H_ang": [1.5, 2.03, 1.5, 3.45], "largest_move_of_a_slab_atom_but_H_ang": 0.32, "bader_charge_e": 0.43, "atoms'_Hirshfeld_moments_muB": [0.8, 0.8, 0.8, 1.2], "moment_of_the_cell_muB": 4.0, "highest_filled_and_lowest_empty_level_on_the_mesh_from_the_vacuum_eV": [-4.16, -3.73], "binding_within_the_cluster_lifted_off_and_frozen_eV": 7.53, "binding_of_that_frozen_cluster_to_the_slab_eV": 6.22, "distance_to_its_periodic_image_ang": 8.4, "atoms_from_its_middle_ang": ["Ni 1.26 0.04 -0.62", "Ni -0.68 1.26 -0.09", "Ni -0.72 -1.04 -0.62", "Ni 0.14 -0.26 1.33"], "nearest_slab_atoms_ang": ["N -0.60 -2.23 -2.10", "N 2.20 -0.71 -2.10", "Ga -2.07 0.64 -2.09", "Ga 0.59 2.08 -2.09", "Ga 0.49 -0.90 -3.06", "N -0.42 0.77 -3.15", "Ga -2.34 -2.46 -2.95", "Ga 3.34 0.62 -2.95", "N -0.25 3.76 -2.11", "N -3.01 2.26 -2.11"]}}, "states_in_HSE06+D3(BJ)": {"flat": {"moment_of_the_cell_muB": 0.0, "highest_filled_and_lowest_empty_level_on_the_mesh_from_the_vacuum_eV": [-4.23, -3.25]}, "heaped": {"moment_of_the_cell_muB": 4.0, "highest_filled_and_lowest_empty_level_on_the_mesh_from_the_vacuum_eV": [-4.03, -3.23]}, "clean slab": {"band_edges_from_the_vacuum_on_a_2x2_mesh_through_Gamma_eV": [-6.27, -3.46]}, "D3's_part_of_heaped_less_flat_which_can_jump_with_coordination_eV": 0.14}, "lone_adatom": {"binding_against_the_free_atom_eV": {"r²SCAN+rVV10": 2.78, "PBEsol": 3.27, "rev-vdW-DF2": 3.03, "HSE06+D3(BJ)": 2.47}, "in_r²SCAN+rVV10": {"each_atom's_nearest_in_the_slab_ang": ["N 1.84"], "heights_over_the_clean_slab's_highest_atom_but_H_ang": [1.44], "largest_move_of_a_slab_atom_but_H_ang": 0.36, "bader_charge_e": 0.22, "atoms'_Hirshfeld_moments_muB": [0.3], "moment_of_the_cell_muB": 0.0, "highest_filled_and_lowest_empty_level_on_the_mesh_from_the_vacuum_eV": [-4.66, -3.92]}}, "free_atom's_unpaired_electrons": {"r²SCAN+rVV10": 2.0, "PBEsol": 2.0, "rev-vdW-DF2": 2.0, "HSE06+D3(BJ)": 2.0}, "bulk_metal_cohesive_energy_eV": {"r²SCAN+rVV10": 4.85, "PBEsol": 5.46, "rev-vdW-DF2": 4.88}, "clean_slab_in_r²SCAN+rVV10": {"band_edges_from_the_vacuum_on_a_2x2_mesh_through_Gamma_eV": [-5.87, -3.91]}, "other_runs": "Those of the lone adatom, the clean slab and the other references are in this pair's record of two atoms, and each smaller cluster's in its own.", "notes_on_the_results": {"doubts": ["The program questioned the state or energy of the free atom in rev-vdW-DF2 (unconfirmed_state)."]}, "run_times": ["relaxations with a learned potential, and not DFT, 5 runs (100 atoms): 1 to 17 s each on one shared H100.", "search for a cluster's structures on the learned potential PET-MAD-S v1.6.0 (100 atoms): 605 s on 8 vCPUs (AMD EPYC).", "search for a cluster's structures on the learned potential PET-OMat-S v1.0.0 (100 atoms): 460 s on 8 vCPUs (AMD EPYC).", "r²SCAN+rVV10 points of a first look at a cluster, in the DFT code, 8 runs (100 atoms): 85 to 184 s each on 8 vCPUs (AMD EPYC).", "r²SCAN+rVV10 points of a first look at a cluster (first steps chosen on PET-MAD-S v1.6.0, corrected to them), in the DFT code, 4 runs (100 atoms): 118 to 368 s each on 8 vCPUs (AMD EPYC).", "r²SCAN+rVV10 points of a first look at a cluster (first steps chosen on PET-OMat-S v1.0.0, corrected to them), in the DFT code, 4 runs (100 atoms): 99 to 189 s each on 8 vCPUs (AMD EPYC).", "r²SCAN+rVV10 points that relax a cluster (first steps chosen on PET-OMat-S v1.0.0, corrected to them), in the DFT code, 2 runs (100 atoms): 83 to 590 s each on 8 vCPUs (AMD EPYC).", "r²SCAN+rVV10 points that relax a cluster, in the DFT code, 2 runs (100 atoms): 103 s each on 8 vCPUs (AMD EPYC).", "r²SCAN+rVV10 points that relax a cluster (first steps chosen on PET-MAD-S v1.6.0, corrected to them), in the DFT code (100 atoms): 387 s on 8 vCPUs (AMD EPYC).", "r²SCAN+rVV10 points that relax a cluster, with the search for lower states, in the DFT code, 2 runs (100 atoms): 1,082 to 1,483 s each on 16 vCPUs (AMD EPYC).", "PBEsol points that relax a cluster, with the search for lower states, in the DFT code, 2 runs (100 atoms): 336 to 360 s each on 16 vCPUs (AMD EPYC).", "rev-vdW-DF2 points that relax a cluster, with the search for lower states, in the DFT code, 2 runs (100 atoms): 288 to 664 s each on 16 vCPUs (AMD EPYC, Intel Xeon).", "HSE06+D3(BJ) single point of a cluster on its slab, with the search for lower states, in the DFT code, 2 runs (100 atoms): 7,469 to 12,094 s each on 32 vCPUs (AMD EPYC, AMD EPYC 9755).", "r²SCAN+rVV10 single points of a cluster lifted off its slab, with the search for lower states, in the DFT code, 2 runs (4 atoms): 150 to 277 s each on 8 vCPUs (AMD EPYC).", "r²SCAN+rVV10 points that relax a cluster, with the search for lower states, in the DFT code (100 atoms): 39 s on one H100.", "PBEsol points that relax a cluster, with the search for lower states, in the DFT code (100 atoms): 41 s on one H100.", "rev-vdW-DF2 points that relax a cluster, with the search for lower states, in the DFT code (100 atoms): 51 s on one H100.", "HSE06+D3(BJ) single point of a cluster on its slab, with the search for lower states, in the DFT code (100 atoms): 296 s on one H100.", "r²SCAN+rVV10 single points of a cluster lifted off its slab, with the search for lower states, in the DFT code (4 atoms): 35 s on one H100."]}